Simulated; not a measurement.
{"series": "added HX (5.0 per nm²), on bare amorphous HfO₂", "what_changes": "the halogen X", "about": "These values are gathered from the members' own records, and the series may have further members that aren't given here. A pair of members is compared in the methods that have both. The methods disagree on it if two put it in opposite orders, each by more than any stated margin, and it's otherwise too close to tell if one is within that margin. Signs are counted likewise. A percentage is null where the mean size is within the margin. Agreement between methods doesn't show that they're right.", "quantities": [{"quantity": "the mean energy of HX(g) → HX(surface, split or whole), in eV", "methods_and_checks": ["r²SCAN+rVV10, on the lowest structures that a search on learned potentials and DFT's relaxations found. A mean or a change counts from the starting surface. RPBE, rev-vdW-DF2 and HSE06 are single points on the r²SCAN+rVV10 structures and lattice, and of those only rev-vdW-DF2 has dispersion. The cell keeps the untreated lattice, so a modified layer can be strained. Energies have no zero-point, thermal or spin–orbit terms, and none is a barrier. These values haven't been checked against measurements."], "members": [{"member": "F", "note": "Back bonds broken in the cell: 5. Added atoms that lie beneath a neighbour, other than H on N, O or a halogen: 0. Atoms other than H, N, O, S and halogens that lie over 1.2 Å from the starting places that they best match: 1 Hf (up to 3.0 Å). Still whole: 0 of the 6 HF. New bonds among the surface's own atoms: 5 Hf–O.", "r²SCAN+rVV10": -2.02, "RPBE": -1.38, "rev-vdW-DF2": -1.78, "HSE06": -1.75}, {"member": "Cl", "note": "Back bonds broken in the cell: 5. Added atoms that lie beneath a neighbour, other than H on N, O or a halogen: 0. Atoms other than H, N, O, S and halogens that lie over 1.2 Å from the starting places that they best match: 1 Hf (up to 5.1 Å). Still whole: 0 of the 6 HCl. New bonds among the surface's own atoms: 4 Hf–O. Formed, and still on the surface: 1 H₂O (1 bonded to an atom of the surface).", "r²SCAN+rVV10": -1.73, "RPBE": -0.94, "rev-vdW-DF2": -1.51, "HSE06": -1.41}, {"member": "Br", "note": "Back bonds broken in the cell: 6. Added atoms that lie beneath a neighbour, other than H on N, O or a halogen: 0. Atoms other than H, N, O, S and halogens that lie over 1.2 Å from the starting places that they best match: 1 Hf (up to 5.1 Å). Still whole: 0 of the 6 HBr. New bonds among the surface's own atoms: 4 Hf–O. Formed, and still on the surface: 1 H₂O (1 bonded to an atom of the surface).", "r²SCAN+rVV10": -1.75, "RPBE": -0.9, "rev-vdW-DF2": -1.5, "HSE06": -1.4}], "agreement": {"margin": 0.03, "all methods": {"on_each_member's_sign": {"agree": 3, "disagree": 0}, "on_each_pair's_order": {"agree": 2, "disagree": 0, "too_close_to_tell": 1}}, "RPBE against r²SCAN+rVV10": {"on_each_member's_sign": {"agree": 3, "disagree": 0}, "on_each_pair's_order": {"agree": 2, "disagree": 0, "too_close_to_tell": 1}, "mean_difference": 0.76, "mean_absolute_difference_as_percent_of_the_mean_size": 41.5, "mean_absolute_difference_in_changes_between_members_as_percent_of_their_mean_size": 72.4}, "rev-vdW-DF2 against r²SCAN+rVV10": {"on_each_member's_sign": {"agree": 3, "disagree": 0}, "on_each_pair's_order": {"agree": 2, "disagree": 0, "too_close_to_tell": 1}, "mean_difference": 0.237, "mean_absolute_difference_as_percent_of_the_mean_size": 12.9, "mean_absolute_difference_in_changes_between_members_as_percent_of_their_mean_size": 10.3}, "HSE06 against r²SCAN+rVV10": {"on_each_member's_sign": {"agree": 3, "disagree": 0}, "on_each_pair's_order": {"agree": 2, "disagree": 0, "too_close_to_tell": 1}, "mean_difference": 0.313, "mean_absolute_difference_as_percent_of_the_mean_size": 17.1, "mean_absolute_difference_in_changes_between_members_as_percent_of_their_mean_size": 27.6}}}, {"quantity": "the rise of the vacuum level over the slab's inside, in eV", "methods_and_checks": ["r²SCAN+rVV10, on the lowest structures that a search on learned potentials and DFT's relaxations found. A mean or a change counts from the starting surface. RPBE, rev-vdW-DF2 and HSE06 are single points on the r²SCAN+rVV10 structures and lattice, and of those only rev-vdW-DF2 has dispersion. The cell keeps the untreated lattice, so a modified layer can be strained. Energies have no zero-point, thermal or spin–orbit terms, and none is a barrier. These values haven't been checked against measurements. A rebuilt layer's shift of levels depends on the structure that its search ended in, which all the methods share. In 76 such layers a second search moved it by a mean 22% (0.24 eV) in r²SCAN+rVV10, and by up to 2 eV, with a change of sign. It moved 78 plain overlayers' shifts by a mean 4%, and seven of those by 0.05 to 0.5 eV."], "members": [{"member": "F", "r²SCAN+rVV10": -0.34, "RPBE": -0.29, "rev-vdW-DF2": -0.36, "HSE06": -0.3}, {"member": "Cl", "r²SCAN+rVV10": 0.32, "RPBE": 0.38, "rev-vdW-DF2": 0.28, "HSE06": 0.31}, {"member": "Br", "r²SCAN+rVV10": 0.37, "RPBE": 0.41, "rev-vdW-DF2": 0.3, "HSE06": 0.36}], "agreement": {"margin": 0.03, "all methods": {"on_each_member's_sign": {"agree": 3, "disagree": 0}, "on_each_pair's_order": {"agree": 2, "disagree": 0, "too_close_to_tell": 1}}, "RPBE against r²SCAN+rVV10": {"on_each_member's_sign": {"agree": 3, "disagree": 0}, "on_each_pair's_order": {"agree": 2, "disagree": 0, "too_close_to_tell": 1}, "mean_difference": 0.05, "mean_absolute_difference_as_percent_of_the_mean_size": 14.6, "mean_absolute_difference_in_changes_between_members_as_percent_of_their_mean_size": 2.8}, "rev-vdW-DF2 against r²SCAN+rVV10": {"on_each_member's_sign": {"agree": 3, "disagree": 0}, "on_each_pair's_order": {"agree": 2, "disagree": 0, "too_close_to_tell": 1}, "mean_difference": -0.0433, "mean_absolute_difference_as_percent_of_the_mean_size": 12.6, "mean_absolute_difference_in_changes_between_members_as_percent_of_their_mean_size": 7.0}, "HSE06 against r²SCAN+rVV10": {"on_each_member's_sign": {"agree": 3, "disagree": 0}, "on_each_pair's_order": {"agree": 3, "disagree": 0}, "mean_difference": 0.00667, "mean_absolute_difference_as_percent_of_the_mean_size": 5.8, "mean_absolute_difference_in_changes_between_members_as_percent_of_their_mean_size": 7.0}}}, {"quantity": "the energy to take off HfX₄(g), in eV", "methods_and_checks": ["r²SCAN+rVV10. Each value is one local removal from the lowest structure that a search found, with ligands from within 5 Å. What stays behind was only relaxed, so a value is an upper bound, and can jump by several eV between members with the atom that was within reach and how well its hole heals. All the methods share those structures, so their agreement doesn't make such a jump a trend in etching. None has been checked against a measurement. RPBE, rev-vdW-DF2 and HSE06 are single points on the r²SCAN+rVV10 structures and lattice, and of those only rev-vdW-DF2 has dispersion. The cell keeps the untreated lattice, so a modified layer can be strained. Energies have no zero-point, thermal or spin–orbit terms, and none is a barrier."], "members": [{"member": "F", "note": "Bonds cut: 4 Hf–O and 3 Hf–F. It had 2 of its 4 ligands, and took 2 from other atoms. With the rest in its lowest known form it would be 6.26 eV in r²SCAN+rVV10.", "r²SCAN+rVV10": 7.04, "RPBE": 4.1, "rev-vdW-DF2": 6.09, "HSE06": 5.76}, {"member": "Cl", "note": "Bonds cut: 3 Hf–O and 3 Hf–Cl. It had 3 of its 4 ligands, and took 1 from other atoms.", "r²SCAN+rVV10": 4.88, "RPBE": 1.55, "rev-vdW-DF2": 4.11, "HSE06": 3.24}, {"member": "Br", "note": "Bonds cut: 3 Hf–O and 3 Hf–Br. It had 3 of its 4 ligands, and took 1 from other atoms.", "r²SCAN+rVV10": 4.81, "RPBE": 1.27, "rev-vdW-DF2": 4.01, "HSE06": 3.05}], "agreement": {"margin": 0.03, "all methods": {"on_each_member's_sign": {"agree": 3, "disagree": 0}, "on_each_pair's_order": {"agree": 3, "disagree": 0}}, "RPBE against r²SCAN+rVV10": {"on_each_member's_sign": {"agree": 3, "disagree": 0}, "on_each_pair's_order": {"agree": 3, "disagree": 0}, "mean_difference": -3.27, "mean_absolute_difference_as_percent_of_the_mean_size": 58.6, "mean_absolute_difference_in_changes_between_members_as_percent_of_their_mean_size": 26.9}, "rev-vdW-DF2 against r²SCAN+rVV10": {"on_each_member's_sign": {"agree": 3, "disagree": 0}, "on_each_pair's_order": {"agree": 3, "disagree": 0}, "mean_difference": -0.84, "mean_absolute_difference_as_percent_of_the_mean_size": 15.1, "mean_absolute_difference_in_changes_between_members_as_percent_of_their_mean_size": 8.1}, "HSE06 against r²SCAN+rVV10": {"on_each_member's_sign": {"agree": 3, "disagree": 0}, "on_each_pair's_order": {"agree": 3, "disagree": 0}, "mean_difference": -1.56, "mean_absolute_difference_as_percent_of_the_mean_size": 28.0, "mean_absolute_difference_in_changes_between_members_as_percent_of_their_mean_size": 21.5}}}, {"quantity": "the energy to take off H₂O(g), in eV", "methods_and_checks": ["r²SCAN+rVV10. Each value is one local removal from the lowest structure that a search found, with ligands from within 5 Å. What stays behind was only relaxed, so a value is an upper bound, and can jump by several eV between members with the atom that was within reach and how well its hole heals. All the methods share those structures, so their agreement doesn't make such a jump a trend in etching. None has been checked against a measurement. RPBE, rev-vdW-DF2 and HSE06 are single points on the r²SCAN+rVV10 structures and lattice, and of those only rev-vdW-DF2 has dispersion. The cell keeps the untreated lattice, so a modified layer can be strained. Energies have no zero-point, thermal or spin–orbit terms, and none is a barrier."], "members": [{"member": "F", "note": "Bonds cut: 2 Hf–O and 1 O–H. It had 1 of its 2 ligands, and took 1 from other atoms.", "r²SCAN+rVV10": 2.26, "RPBE": 1.28, "rev-vdW-DF2": 1.94, "HSE06": 1.93}, {"member": "Cl", "note": "Bonds cut: 1 Hf–O. It had 2 of its 2 ligands already.", "r²SCAN+rVV10": 1.7, "RPBE": 0.93, "rev-vdW-DF2": 1.51, "HSE06": 1.38}, {"member": "Br", "note": "Bonds cut: 1 Hf–O. It had 2 of its 2 ligands already.", "r²SCAN+rVV10": 1.56, "RPBE": 0.77, "rev-vdW-DF2": 1.36, "HSE06": 1.23}], "agreement": {"margin": 0.03, "all methods": {"on_each_member's_sign": {"agree": 3, "disagree": 0}, "on_each_pair's_order": {"agree": 3, "disagree": 0}}, "RPBE against r²SCAN+rVV10": {"on_each_member's_sign": {"agree": 3, "disagree": 0}, "on_each_pair's_order": {"agree": 3, "disagree": 0}, "mean_difference": -0.847, "mean_absolute_difference_as_percent_of_the_mean_size": 46.0, "mean_absolute_difference_in_changes_between_members_as_percent_of_their_mean_size": 30.0}, "rev-vdW-DF2 against r²SCAN+rVV10": {"on_each_member's_sign": {"agree": 3, "disagree": 0}, "on_each_pair's_order": {"agree": 3, "disagree": 0}, "mean_difference": -0.237, "mean_absolute_difference_as_percent_of_the_mean_size": 12.9, "mean_absolute_difference_in_changes_between_members_as_percent_of_their_mean_size": 18.6}, "HSE06 against r²SCAN+rVV10": {"on_each_member's_sign": {"agree": 3, "disagree": 0}, "on_each_pair's_order": {"agree": 3, "disagree": 0}, "mean_difference": -0.327, "mean_absolute_difference_as_percent_of_the_mean_size": 17.8, "mean_absolute_difference_in_changes_between_members_as_percent_of_their_mean_size": 1.4}}}]}